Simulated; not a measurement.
{"formula": "Zr6RuCl15", "space_group": "Im-3m", "property": "orbital make-up of the electronic states", "method": {"name": "r²SCAN+rVV10, with Löwdin's projections of the states", "program": "our DFT code", "known_error": "In our tests on 61 crystals, our DFT code and VASP agreed within 0.05 eV on a centre and 1 point on a share nine times in ten, but another choice of orbitals often changes a share by 10 to 60% of itself, and typically moves a centre by 0.1 eV, or by 0.3 for an early metal's d and 0.7 for a metal's p."}, "notes": ["Our DFT code projects the states on free atoms' orbitals, made orthogonal by Löwdin's method, and our own script averages over energy, so counts and shares are approximate.", "A shell's centre is the mean energy of the middle 80% of its filled states, over all its element's atoms, and its marks are the means around their 10% and 90% points. Its count includes its share of the bonds, so a formally empty shell has one too.", "Energies are from the Fermi level, and states are counted down to −12 eV, or −17 for Zr 4d and Cl 3p. A shell may have gaps between its marks, so its centre is a mean and needn't be a level. Weight in a distant band can pull a mark far out, and the centre too.", "Densities of states are of both spins, and are converged to about 5%, except beside narrow peaks and in dips. Those at the Fermi level are averaged over about 0.1 eV, so beside a steep edge they take in its tail.", "The rest of the states lies in shells that aren't named, such as most elements' outer s, or in no orbital, as between the atoms. Most metals' empty p shells aren't projected on, so their neighbours' counts and shares take in part of that weight.", "The remaining notes are on the crystal's structure and ground state.", "Without a U, r²SCAN+rVV10 can turn an insulating oxide or halide with moments into a metal.", "r²SCAN+rVV10 can give a metal moments that are too large, or that the real one lacks, and can choose the wrong order."], "caution": "The crystal's structure or ground state is in some doubt; see the notes after the results.", "structure": {"cell": {"a": 10.279}, "sites": [["Zr", "12e", 0.2461, 0, 0], ["Ru", "2a", 0, 0, 0], ["Cl", "6b", 0, 0.5, 0.5], ["Cl", "24h", 0, 0.2491, 0.2491]], "relaxed_in": "r²SCAN+rVV10", "starting_structure": "a guess, made by putting other elements into another crystal's structure, and relaxing or resizing it with learned potentials"}, "values": {"filled_shells": {"Zr 4d": {"electrons_per_atom": 2.6, "centre_eV": null, "lower_mark_eV": null, "upper_mark_eV": -0.2}, "Ru 4d": {"electrons_per_atom": 7.2, "centre_eV": -2.72, "lower_mark_eV": -4.4, "upper_mark_eV": -2.4}, "Cl 3p": {"electrons_per_atom": 5.4, "centre_eV": -4.47, "lower_mark_eV": -5.7, "upper_mark_eV": -3.2}}, "states_at_the_fermi_level_per_eV_per_atom": 0.41, "mean_states_per_eV_per_atom_in_ranges_from_the_fermi_level": {"−1.5 to 0 eV": 0.15, "−0.3 to 0 eV": 0.55, "0 to 0.3 eV": 0.15, "0 to 1.5 eV": 0.099}, "shares_at_the_fermi_level_percent": {"Zr 4d": 79, "Cl 3p": 11, "the rest": 10}, "states_at_the_fermi_level_per_eV_per_atom_of_its_element": {"Zr 4d": 1.17, "Ru 4d": 0.026, "Cl 3p": 0.067}}, "ground_state": {"method": "r²SCAN+rVV10", "program": "our DFT code", "energy_above_hull_meV_per_atom": 0, "magnetic_order": "ferromagnetic", "kind_of_order_is_decided_in_this_method": false}, "notes_on_the_results": {"notes": ["Part of Zr 4d lies far down, among the s bands, which pull its lower mark down to −9.6 eV, and can pull its centre too, which comes out at −3.68 eV, so neither is given as a value.", "Within 1.5 eV of the Fermi level the density of states, per eV and atom and averaged over about 0.1 eV, is highest (1.09) at the upper end of that range. Unaveraged, it is under 0.002, as in a gap or a very light band, from about −1.72 to −0.52 eV.", "The remaining notes are on the crystal's structure and ground state.", "The magnetic order is undecided, since the lowest states are too close to rank with confidence.", "The ground state's Fermi level lies about 0.2 eV below a gap of about 1.1 eV, with 1 hole between them for every 22 atoms."]}, "run_times": {"this_property": ["Our DFT code, r²SCAN+rVV10 single point with density of states (22 atoms, 5×5×5 k-mesh, 9×9×9 k-mesh for the density of states, spin-polarised): 2.1 min on 16 vCPUs (Intel Xeon)."]}}